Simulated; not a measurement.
{"step": "CHC* → C2* + H*", "face": "Al₃Sc(111)", "method": "r²SCAN+rVV10 single points in two plane-wave PAW programs, our DFT code and VASP 6.6.1 (at 600 eV, mostly on its GW or hard potentials, with real-space projectors and from a rough start in RPBE), on a saddle and the minima on its two sides, as rev-vdW-DF2 made them from a learned potential's path. They share the slab of 64 atoms, the k-mesh and the smearing. Both values are without spin, so that they can be compared. rev-vdW-DF2 found no moment at the saddle, though r²SCAN may have a lower, magnetic state. The minima needn't be the lowest states of the reactants and products, and a star marks what is adsorbed. This tests the programs, and says nothing of the functional's own error.", "bonded": {"before": "C to 2 Al and 1 Sc (×2)", "top": "C to 2 Al and 2 Sc (×2); H to 1 Al and 1 Sc", "after": "C to 2 Al and 2 Sc (×2); H to 2 Al and 1 Sc"}, "top_above_the_minimum_before_it_eV": {"our DFT code": 0.794, "VASP": 0.79, "difference": "0.004 eV, 0.5% of their mean size"}, "top_above_the_minimum_after_it_eV": {"our DFT code": 1.033, "VASP": 1.035, "difference": "0.002 eV, 0.2% of their mean size"}, "run_times": ["r²SCAN+rVV10 single point on a slab in our DFT code, with a search for lower electronic states, 3 runs (67 atoms): 71 to 100 s each on 16 vCPUs (AMD EPYC)."]}